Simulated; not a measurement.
{"reaction": "RuCl4 + CH3CH(CH3)OH → Ru(CH3CH(CH3)O)Cl3 + HCl", "what": "Protolysis in the gas: the CH3CH(CH3)O of CH3CH(CH3)OH takes the place of Cl on Ru, and that leaves with its H.", "abbreviations": {"CH3CH(CH3)O": "isopropoxide"}, "about": "One reaction of two uncharged molecules in the gas. The first is a precursor for atomic layer or chemical vapour deposition, a fragment of one or the product of its earlier exchanges, and the other a co-reactant, etchant, by-product or radical that it may meet. Such reactions run where doses overlap, and are only analogues of those on a surface. The reaction was listed by rule, so the same pair may react faster in another way, and its molecules may never have been made. Each is taken as a monomer, though some, such as BH3 and many of Al's, dimerise. Formulas show which atoms are joined, and no multiple bonds.", "method": {"program": "PySCF 2.15.1, in Gaussian basis sets with density fitting. Elements beyond Kr have scalar-relativistic core potentials, and lighter ones no relativity.", "search": "The learned potential OrbMol-v2 searched each molecule's shapes, conformers and spins. It sought the path from random guesses with the bonds half made, and by drawing the free molecules together, and followed each saddle down on both sides. Isomers of one complex are taken to interconvert freely.", "structures": "The lowest few forms of each molecule and the lowest path's saddles were relaxed in ωB97X-D3(BJ), in def2-TZVP with def2-SVP on C and H. So were that path's intermediates, and the reactants' complex and the deepest one where the potential binds them by over 34 kJ/mol, in one whole spin. That functional also gave the harmonic vibrations (by finite differences), the dipoles, the Mayer bond orders and the Hirshfeld charges, whose free atoms are spherical, spin-restricted Hartree–Fock ones.", "energies": "Single points on those structures in def2-TZVPD, with no counterpoise correction. ωB97M-V is the main method, and each molecule has the spin that is lowest in it. Open shells are unrestricted, and so is a singlet saddle, pair's complex or molecule with a partly filled d shell, where ωB97X-D3(BJ) finds that lower. Those states were tested for stability only in that functional, from which the others start. The d⁰ molecules of Cr, Ru and Os were tested too, unless a doubt says otherwise, but are taken as open shells only where all four functionals prefer that by 8 kJ/mol or more, since exact exchange favours it. Other singlet molecules are restricted and untested. r²SCAN has no exact exchange, and usually puts barriers too low. Spin–orbit coupling is left out, but for the levels of free O, OH and halogen atoms, which are from separate first-order PBE0 runs in our DFT code.", "CCSD(T)": "On restricted Hartree–Fock orbitals with a frozen core, in def2-TZVPP, plus MP2's change on going to def2-QZVPP. It isn't extrapolated to a complete basis. Transition metals' outer s and p shells, and the d shells of Ga to Br and In to I, are correlated in these valence bases with no counterpoise correction, which overbinds their saddles and complexes (by up to 26 kJ/mol, or 39%, in a few tests in MP2).", "thermal_terms": "Ideal gases at 1 bar, of rigid rotors with unscaled harmonic vibrations, each in one conformer. The entropy of modes under about 100 cm⁻¹ is damped by Grimme's formula. All the methods share these terms.", "rates": "Transition-state theory from the free reactants over each saddle, with Eckart's tunnelling. That is in series with their meeting, as hard spheres 5 Å across, and with the products' parting, by detailed balance with such a meeting (or for a single product, with its falling apart at kT/h). They're forward rates, in the limit of high pressure, with any complex in a steady state. An error of 10 kJ/mol changes one eightfold at 300 °C. The shared entropies' error can be tenfold too, and isn't in the spread."}, "known_errors": ["Against measurements on small molecules, ωB97M-V missed three of our five marks. Its reaction enthalpies are off by 7 kJ/mol on average (8%) in 27 cases with no transition metal, which passed, and by 20 (24%) in 14 with one, which missed. Its 16 rates of abstraction are off threefold on average, which passed. Its 12 other rates are off twentyfold, and their changes between like cases by 106%, which missed. The worst are its only two of transition metals: Ti(NMe2)4 with NH3 is ten million times too slow, for no known reason, and Fe(CO)4 with H2, which changes spin, 20,000 times too fast. Its 20 activation energies are off by 7 kJ/mol (42%), which missed. In that order CCSD(T), which lacks that Ti case, is off by 6%, 16%, elevenfold, eightfold and 21%. Four more cases have no calculated rate. Nearly all the rates are of silanes and germanes, and none is of Mo, W, Ru, Rh or Ir, nor of an exchange between centres, a silylation, an addition to an oxo or a transfer of O.", "In 47 random cases with a rate, most of them small, a separate search from other random starts gave one over ten times higher in 1 (2%), by 300,000 times, and over ten times lower in 2.", "DFT refines only the potential's lowest saddle for a stage, unless that fails. "], "molecules": {"RuCl4": {"spin": "singlet", "other_spins_over_it_kJ_mol": {"quintet": {"ωB97M-V": 25.2, "PW6B95-D3(BJ)": 20.9, "PBE0-D3(BJ)": 6.1, "r²SCAN-D4": -11.8}, "triplet": {"ωB97M-V": 33.0, "PW6B95-D3(BJ)": 28.4, "PBE0-D3(BJ)": 22.0, "r²SCAN-D4": 18.0}}, "reacting_bonds": ["Ru–Cl 2.16 Å, order 1.10"], "charges_e": ["Ru +0.51"], "dipole_D": 0.01, "symmetry_number": 12}, "CH3CH(CH3)OH": {"spin": "singlet", "reacting_bonds": ["H–O 0.96 Å, order 0.98"], "dipole_D": 1.7, "symmetry_number": 1}, "Ru(CH3CH(CH3)O)Cl3": {"spin": "singlet", "other_spins_over_it_kJ_mol": {"triplet": {"ωB97M-V": 29.7, "PW6B95-D3(BJ)": 25.3, "PBE0-D3(BJ)": 18.9, "r²SCAN-D4": 15.2}}, "reacting_bonds": ["Ru–O 1.79 Å, order 1.06"], "charges_e": ["Ru +0.55"], "dipole_D": 5.42, "symmetry_number": 1}, "HCl": {"spin": "singlet", "reacting_bonds": ["H–Cl 1.28 Å, order 0.99"], "dipole_D": 1.26, "symmetry_number": 1}}, "reaction_enthalpy_at_298_K_kJ_mol": {"ωB97M-V": 6.6, "PW6B95-D3(BJ)": 12.2, "PBE0-D3(BJ)": 13.2, "r²SCAN-D4": 7.4, "CCSD(T)": -0.4, "range": "13.6 kJ/mol, of values near zero", "signs": "too near zero to tell"}, "of_which_zero_point_kJ_mol": -9.4, "reaction_entropy_at_298_K_J_mol_K": -24.7, "ωB97M-V_reaction_free_energy_at_1_bar_kJ_mol": {"100 °C": 16.0, "200 °C": 18.7, "300 °C": 21.2, "400 °C": 23.6}, "paths": [{"whole_spin": "singlet", "tries": 160, "path": "The lowest found. A lower one may exist.", "stages": [{"saddle_between": "the reactants' complex and the products' complex, by descents on the potential, whose saddle is like this one", "imaginary_mode_cm-1": "987i", "enthalpy_over_the_free_reactants_at_298_K_kJ_mol": {"ωB97M-V": 0.1, "PW6B95-D3(BJ)": 6.5, "PBE0-D3(BJ)": -1.7, "r²SCAN-D4": -8.1, "CCSD(T)": -6.0, "range": "14.6 kJ/mol, of values near zero", "signs": "differ"}, "of_which_zero_point_kJ_mol": -8.4, "entropy_at_298_K_J_mol_K": -176.8, "parting": ["Ru–Cl 2.50 Å, order 0.57", "H–O 1.26 Å, order 0.34"], "forming": ["Ru–O 1.86 Å, order 0.77", "H–Cl 1.51 Å, order 0.58"], "charge_on_the_first_reactants_atoms_e": -0.17, "structure_Å": "Ru 0.00 0.00 0.00; Cl -0.43 -0.12 -2.12; Cl 1.40 -1.42 0.84; Cl 1.55 1.62 -0.24; Cl -1.95 -1.46 0.52; C -1.84 2.97 0.14; H -1.17 2.81 -0.72; H -2.84 2.56 -0.09; H -1.94 4.06 0.29; C -1.27 2.33 1.39; H -0.25 2.69 1.58; C -2.14 2.50 2.63; H -2.22 3.57 2.87; H -1.69 1.98 3.49; H -3.15 2.10 2.46; O -1.14 0.89 1.18; H -1.95 -0.08 1.14"}], "lowest_complexes_found": [{"what": "the reactants' complex", "enthalpy_over_the_free_reactants_at_298_K_kJ_mol": {"ωB97M-V": -72.7, "PW6B95-D3(BJ)": -65.8, "PBE0-D3(BJ)": -65.0, "r²SCAN-D4": -65.9, "range": "7.7 kJ/mol, 11% of their mean size", "signs": "agree"}, "entropy_at_298_K_J_mol_K": -166.2, "parting": ["Ru–Cl 2.18 Å, order 1.03", "H–O 0.97 Å, order 0.94"], "forming": ["Ru–O 2.19 Å, order 0.28", "H–Cl 2.62 Å, order 0.00"], "charge_on_the_first_reactants_atoms_e": -0.17}]}], "rates": {"°C": [100, 200, 300, 400], "log10_rate_constant_cm3_per_molecule_and_s": {"ωB97M-V": [-15.7, -15.5, -15.4, -15.2], "PW6B95-D3(BJ)": [-16.6, -16.2, -16.0, -15.7], "PBE0-D3(BJ)": [-15.4, -15.3, -15.2, -15.1], "r²SCAN-D4": [-14.5, -14.6, -14.6, -14.6], "CCSD(T)": [-14.8, -14.9, -14.8, -14.8], "range": [2.1, 1.6, 1.4, 1.1]}, "ωB97M-V_log10_chance_per_collision": [-6.2, -6.1, -6.0, -5.9], "ωB97M-V_limited_at_300_°C_by": "a saddle", "ωB97M-V_tunnelling_factor_at_the_highest_saddle": [1.0, 1.0, 1.0, 1.0]}, "doubts": ["Some of these results are doubtful; see the notes after them."], "notes_on_the_results": {"doubts": ["RuCl4 is lower as a quintet in r²SCAN-D4 (12 kJ/mol), but every method's values are for the singlet."]}, "run_times": ["search over shapes, conformers and spins, with the learned potential OrbMol-v2, 4 runs (2 to 15 atoms): 10 to 98 s each on 4 vCPUs (AMD EPYC).", "ωB97X-D3(BJ) relaxations and vibrations, and single points in four functionals, in PySCF, 2 runs (5 to 15 atoms): 3,400 to 4,107 s each on 16 vCPUs (AMD EPYC).", "ωB97X-D3(BJ) relaxations and vibrations, and single points in four functionals, in PySCF, 2 runs (2 to 12 atoms): 8 to 201 s each on 4 vCPUs (AMD EPYC).", "search for a reaction's path, with the learned potential OrbMol-v2, 2 runs (17 atoms): 408 to 576 s each on 16 vCPUs (AMD EPYC).", "ωB97X-D3(BJ) saddle search and vibrations, and single points in four functionals, in PySCF (17 atoms): 1,056 s on 16 vCPUs (AMD EPYC).", "ωB97X-D3(BJ) relaxation of a complex, its vibrations, and single points in four functionals, in PySCF (17 atoms): 983 s on 16 vCPUs (AMD EPYC).", "CCSD(T) in a triple-zeta basis, and MP2 in that and a quadruple-zeta one, in PySCF, 2 runs (15 to 17 atoms): 7,561 to 8,512 s each on 32 vCPUs (AMD EPYC, Intel Xeon).", "CCSD(T) in a triple-zeta basis, and MP2 in that and a quadruple-zeta one, in PySCF, 2 runs (5 to 12 atoms): 253 to 392 s each on 8 vCPUs (AMD EPYC, Intel Xeon).", "CCSD(T) in a triple-zeta basis, and MP2 in that and a quadruple-zeta one, in PySCF (2 atoms): 4 s on 4 vCPUs (AMD EPYC)."]}